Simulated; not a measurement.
{"title": "Ta dissolved in ZrN", "series": ["Guests in ZrN, between the sites", "Guests in ZrN, on the Zr site", "Ta in conducting nitrides, between the sites", "Ta in conducting nitrides, on a metal's site"], "method": "Plane-wave PAW DFT in our DFT code, in a neutral periodic cell of the ideal crystal, of fixed size, at 0 K, with no zero-point energy or spin–orbit coupling. The learned potential PET-OMat-S 1.0 proposed starting structures, and gives none of the values. r²SCAN relaxed them with quicker settings: a 2×2×2 k-mesh, a smearing of 0.2 eV, coarser grids, larger cores for a host's late metals, and plane waves that fade out around 390 eV. r²SCAN's energies are single points at those structures, on a 6×6×6 mesh (interpolated from a coarser one) with that cutoff at 510 eV and a search for lower electronic and magnetic states, and are extrapolated from a smearing of 0.1 eV to none. PBEsol, RPBE and optB86b-vdW gave single points on the coarse mesh, with spin only where r²SCAN has moments and with those structures stretched to each one's own lattice, and take r²SCAN's correction for the mesh. Tantalum has 13 valence electrons.", "definitions": "A solution energy is that of putting one guest atom in the crystal, and is positive where that costs energy. The guest comes from body-centred cubic Ta. A removed host atom goes to a reservoir at either of two limits. Each is where the host meets that pure element (hexagonal close-packed Zr; N₂ gas) or, if that comes first, where the other element's vacancies cost nothing. Each method has its own limits, which are named as in r²SCAN. These are outer bounds, which ignore antisites, the host's other compounds and any that the guest would form. A relaxation volume is by how much the defect would swell a free crystal, from the cell's pressure. The strain energy is roughly what that swelling would take off the solution energy, and hasn't been taken off. A route's highest saddle includes the making of any vacancy, and so is its activation energy in equilibrium, along its easiest direction. Routes and sites that aren't listed aren't compared, and may be lower.", "known_errors": "These solution energies haven't been checked against measurements. Interstitials' barriers in compounds haven't been checked against measurements. In tests, a final mesh 1.6 times as dense moved 9 solution energies by 0.03 eV on average (0.9% of their size, and 0.06 eV at most). Cells of twice the size moved 15 solution energies by 0.05 eV on average (1.4% of their size, and 0.19 eV at most). VASP in our DFT code's place moved 9 solution energies by 0.01 eV on average (0.3% of their size, and 0.03 eV at most).", "host": {"name": "ZrN", "structure": "rock salt", "space_group": "Fm-3m (225)", "r²SCAN lattice constants, Å": [4.586, 4.586, 4.586], "r²SCAN bulk modulus, GPa": 262, "supercell": "128 sites, at least 12.97 Å from their images", "formation energy, eV per atom": {"r²SCAN": -1.94, "PBEsol": -1.94, "RPBE": -1.54, "optB86b-vdW": -1.95}, "r²SCAN mean Bader charges, e": {"Zr": 1.98, "N": -1.98}, "r²SCAN chemical potentials, in eV from the pure elements'": {"Zr-rich (where N vacancies cost nothing)": {"Zr": -0.4, "N": -3.48}, "N-rich (where Zr vacancies cost nothing)": {"Zr": -2.62, "N": -1.26}}}, "sites": {"on the Zr site": {"solution energy, eV": {"against pure Zr": {"r²SCAN": 1.93, "PBEsol": 1.69, "RPBE": 1.74, "optB86b-vdW": 1.76}, "Zr-rich (where N vacancies cost nothing)": {"r²SCAN": 1.52, "PBEsol": 1.22, "RPBE": 1.28, "optB86b-vdW": 1.37}, "N-rich (where Zr vacancies cost nothing)": {"r²SCAN": -0.69, "PBEsol": -1.75, "RPBE": -0.69, "optB86b-vdW": -1.45}}, "agreement": "r²SCAN, PBEsol, RPBE and optB86b-vdW put its value against pure Zr from 1.69 to 1.93 eV, a spread of 12% of r²SCAN's value.", "in r²SCAN": {"guest's nearest atoms' distances, Å": {"N": [2.25, 2.25, 2.25, 2.25, 2.25, 2.25]}, "guest's Bader charge, e": 1.96, "guest's Bader volume, Å³": 12.0, "guest's moment, μB": 0.0, "relaxation volume, Å³": -3.4, "those distances in the perfect crystal, Å": {"N": [2.29, 2.29, 2.29, 2.29, 2.29, 2.29]}, "guest's distance from the site, Å": 0.0, "largest move of a host atom, Å": 0.04, "strain energy of the fixed cell, eV": 0.01, "atoms around the guest (x y z from it, Å)": "N 0.00 0.00 -2.25; N -2.25 0.00 0.00; N 0.00 -2.25 0.00; N 0.00 0.00 2.25; N 0.00 2.25 0.00; N 2.25 0.00 0.00; Zr -2.28 -2.28 0.00; Zr -2.28 0.00 -2.28; Zr 0.00 -2.28 -2.28; Zr 0.00 2.28 2.28; Zr 2.28 2.28 0.00; Zr 2.28 0.00 2.28; Zr -2.28 2.28 0.00; Zr -2.28 0.00 2.28; Zr 0.00 -2.28 2.28; Zr 0.00 2.28 -2.28; Zr 2.28 -2.28 0.00; Zr 2.29 0.00 -2.28"}}, "added, as an interstitial": {"solution energy, eV": {"r²SCAN": 10.74, "PBEsol": 10.8, "RPBE": 10.32, "optB86b-vdW": 10.64}, "agreement": "r²SCAN, PBEsol, RPBE and optB86b-vdW put it from 10.32 to 10.80 eV, a spread of 4% of r²SCAN's value.", "in r²SCAN": {"form": "The guest lies off the sites, 1.14 Å from the nearest. Empty or shared site: Zr (1.1 Å from the guest). An atom of Zr (2.3 Å from the guest) lies off the sites, 2.09 Å from an atom of N.", "guest's nearest atoms' distances, Å": {"N": [2.03, 2.04, 2.04], "Zr": [2.3, 2.64]}, "guest's Bader charge, e": 0.8, "guest's Bader volume, Å³": 14.0, "guest's moment, μB": 0.0, "relaxation volume, Å³": 27.7, "atoms around the guest (x y z from it, Å)": "N -1.87 0.58 0.57; N 0.58 -1.87 0.57; N 0.58 0.57 -1.87; Zr 1.33 1.32 1.32; Zr -1.81 -1.81 0.66; Zr -1.81 0.66 -1.81; Zr 0.66 -1.81 -1.81; N -1.72 -1.72 -1.72; Zr -1.57 0.65 2.89; Zr -1.57 2.89 0.65; Zr 0.65 -1.57 2.89; Zr 0.65 2.89 -1.58; Zr 2.89 -1.58 0.65; Zr 2.89 0.65 -1.58; N 0.72 0.72 3.23; N 0.72 3.23 0.72; N 3.23 0.72 0.72", "strain energy of the fixed cell, eV": 0.41}}}, "compared": {"Zr-rich (where N vacancies cost nothing)": {"lowest of these sites": {"r²SCAN": "Zr site", "PBEsol": "Zr site", "RPBE": "Zr site", "optB86b-vdW": "Zr site"}, "each route's highest saddle over the guest on its lowest site, eV": {"as an interstitial": {"r²SCAN": 10.5, "PBEsol": 10.69, "RPBE": 10.2, "optB86b-vdW": 10.42}}}, "N-rich (where Zr vacancies cost nothing)": {"lowest of these sites": {"r²SCAN": "Zr site", "PBEsol": "Zr site", "RPBE": "Zr site", "optB86b-vdW": "Zr site"}, "each route's highest saddle over the guest on its lowest site, eV": {"as an interstitial": {"r²SCAN": 12.72, "PBEsol": 13.66, "RPBE": 12.17, "optB86b-vdW": 13.24}}}}, "run_times": ["r²SCAN relaxation of the perfect supercell, in our DFT code (128 atoms): 57 s on 16 vCPUs (AMD EPYC).", "r²SCAN single points at the full cutoff, on the fine mesh with a search for lower electronic states, and on the coarse mesh, in our DFT code, 5 runs (128 to 129 atoms): 981 to 2,477 s each on 16 vCPUs (AMD EPYC, Intel Xeon).", "single points in PBEsol, RPBE, optB86b-vdW, in our DFT code, 3 runs (128 to 129 atoms): 121 to 390 s each on 8 vCPUs (AMD EPYC).", "relaxations of a reference crystal or molecule in each functional, in our DFT code, 8 runs (1 to 2 atoms): 5 to 15 s each on 8 vCPUs (AMD EPYC).", "a search for single sites' forms with the learned potential PET-OMat-S 1.0, which only proposes structures (128 atoms): 100 s on 4 vCPUs (AMD EPYC).", "r²SCAN relaxations of one site, in our DFT code (128 atoms): 163 s on 8 vCPUs (AMD EPYC).", "a search for forms and paths with the learned potential PET-OMat-S 1.0, which only proposes structures (129 atoms): 407 s on 8 vCPUs (AMD EPYC).", "a stretch of the search for the lowest path, which is many r²SCAN relaxations and elastic bands, in our DFT code, 2 runs (129 atoms): 385 to 3,379 s each on 16 vCPUs (AMD EPYC)."]}